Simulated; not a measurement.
{"series": "The size of Nb on a site of In in crystals with a gap, at the charge +2", "what_changes": "the host", "about": "These values are gathered from the members' own records, and the series may have further members that aren't given here. A pair of members is compared in the methods that have both. The methods disagree on it if two put it in opposite orders, each by more than any stated margin, and it's otherwise too close to tell if one is within that margin. Signs are counted likewise. A percentage is null where the mean size is within the margin. Agreement between methods doesn't show that they're right.", "quantities": [{"quantity": "the relaxation volume with the Fermi level tied to the conduction band's edge, in Å³", "methods_and_checks": ["Plane-wave PAW DFT, from supercells' stresses, with each method on its own lattice. Against measurements, and as a share of their mean size, HSE06 missed the volumes of 12 dopants in Si, Ge, GaAs and diamond by 20% on average, the pressure shifts of 16 levels in Si, Ge, GaAs and InP by 19%, and the traceless dipoles of 6 defects in Si and diamond by 26%, with every clear sign right. Most of those levels' shifts are largely the band's own. No other host was checked, and so no oxide or nitride."], "members": [{"member": "bixbyite In2O3", "HSE06": 9.9, "DD-r²SCAN": 9.6, "r²SCAN": 9.3}, {"member": "zinc-blende InP", "HSE06": 28.9, "DD-r²SCAN": 29.0, "r²SCAN": 28.3}], "agreement": {"margin": 0.7, "all methods": {"on_each_member's_sign": {"agree": 2, "disagree": 0}, "on_each_pair's_order": {"agree": 1, "disagree": 0}}, "DD-r²SCAN against HSE06": {"on_each_member's_sign": {"agree": 2, "disagree": 0}, "on_each_pair's_order": {"agree": 1, "disagree": 0}, "mean_difference": -0.1, "mean_absolute_difference_as_percent_of_the_mean_size": 1.0, "mean_absolute_difference_in_changes_between_members_as_percent_of_their_mean_size": 2.1}, "r²SCAN against HSE06": {"on_each_member's_sign": {"agree": 2, "disagree": 0}, "on_each_pair's_order": {"agree": 1, "disagree": 0}, "mean_difference": -0.6, "mean_absolute_difference_as_percent_of_the_mean_size": 3.1, "mean_absolute_difference_in_changes_between_members_as_percent_of_their_mean_size": 0.0}}}]}